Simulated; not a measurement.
{"subject": "Segregation of O to the (11-23)[1-100] symmetric tilt boundary of Ru (hcp)", "series": ["Guests at the (11-23)[1-100] symmetric tilt boundary of Ru (hcp), in which the guest changes", "O at the grain boundaries of Ru (hcp), in which the boundary changes", "O at the (11-23)[1-100] symmetric tilt boundary of hcp metals, in which the host changes"], "method": "Plane-wave PAW r²SCAN, at a cutoff of 540 eV, with no spin–orbit coupling, zero-point energy or entropy. The periodic cell has 156 sites and one guest for every 0.83 nm² of the boundary, 9.2 Å from its images. Its size is fixed, and its second boundary, whose atoms are held, is 13.0 Å away. The learned potential PET-MAD proposed forms at the boundary from 136 starts. r²SCAN relaxed 19 of those forms, mostly the likeliest to be lowest. The perfect crystal, in a cell of 96 sites, was searched likewise. The starts had the guest both on sites and in holes, and an atom that it replaces goes to the perfect crystal. A guest beside a vacancy wasn't tried, and a large one may lie lower there. Relaxations ran to 0.015 eV/Å, looser than the program's default, on 4 k-points with a Gaussian smearing of 0.25 eV. Each energy is a single point on 25 k-points, at a smearing of 0.15 eV, with a search for lower electronic states, extrapolated to no smearing. In those the program solves a few k-points and interpolates to the rest, which isn't its default, and the search's trials take a coarser mesh. The other cells' meshes are about as dense. The other methods are such single points on r²SCAN's lowest structures, scaled to their own volume of Ru: PBEsol (510 eV, lengths × 0.9954) and RPBE (510 eV, lengths × 1.0116). Neighbours are an element's atoms up to 1.25 times as far as its nearest. A segregation energy is a form's energy less that of the guest's lowest form in the perfect crystal, so a negative one means that the boundary binds it. Whether the guest would dissolve or precipitate isn't tested.", "known_errors": "In our tests on 14 cases in metals, twice the area moved the lowest segregation energy by 0.04 eV on average (6% of the mean size, and at most 0.20 eV), and the change in the work of separation by 0.05 eV on average (5% of the mean size, and at most 0.39 eV). Harder searches on other potentials found a form over 0.05 eV lower, in the bulk or at the boundary, in none of 40 random cases, and on the faces in 1 of 40.", "lab_check": "This sort missed its lab check, of segregation energies in metals. Differences between guests' enthalpies in one metal were off by 0.43 eV, or 139% of their measured size. The median of three of our higher-energy boundaries stood for a polycrystal. Ours is the lowest site's energy at 0 K, while a measurement is made hot, and averages over many sites.", "clean_boundary": {"method": "r²SCAN", "crystal": "hcp", "disorientation_deg": 87.18, "energy_J_m2": 1.886, "excess_volume_A": 0.29, "work_of_separation_J_m2": 5.13, "roomiest_hole_radius_A": 2.09, "roomiest_hole_radius_in_the_bulk_A": 1.89, "repeat_in_coincidence_cells": 1, "found_by": "A search of 1,621 trials on interatomic potentials, ranked by the learned PET-MAD, varied the grains' slide, the boundary's number of atoms and its repeat, at the crystal's composition. r²SCAN relaxed the lowest candidates, and this is the lowest of those that ended soundly, or the simplest that ties with it."}, "in_the_perfect_crystal": [{"form": "interstitial", "r²SCAN": {"nearest_site_of_the_clean_cell_A": 1.49, "guest_to_neighbours_A": {"Ru": [1.87, 1.9, 1.91, 1.91]}, "guest_Voronoi_volume_A3": 9.8, "largest_move_of_the_host_A": 0.38, "guest_Bader_charge_e": -0.98}}, {"form": "in place of Ru", "r²SCAN": {"site_without_the_guest": {"neighbours": "12 Ru at a mean 2.67 Å", "Voronoi_volume_A3": 13.5}, "guest_off_that_site_A": 1.0, "guest_to_neighbours_A": {"Ru": [1.97, 1.97, 1.97]}, "guest_Voronoi_volume_A3": 13.0, "largest_move_of_the_host_A": 0.05, "guest_Bader_charge_e": -0.89, "above_the_lowest_eV": 0.29}}], "at_the_boundary": [{"form": "interstitial, 0.4 Å from the plane", "such_places_per_nm2": 7.26, "r²SCAN": {"nearest_site_of_the_clean_cell_A": 1.82, "guest_to_neighbours_A": {"Ru": [2.0, 2.02, 2.05, 2.1, 2.23]}, "guest_Voronoi_volume_A3": 10.4, "largest_move_of_the_host_A": 0.19, "guest_Bader_charge_e": -1.0, "segregation_energy_eV": -1.72}}, {"form": "interstitial, on the plane", "such_places_per_nm2": 3.63, "r²SCAN": {"nearest_site_of_the_clean_cell_A": 1.8, "guest_to_neighbours_A": {"Ru": [2.03, 2.03, 2.14, 2.14, 2.18]}, "guest_Voronoi_volume_A3": 10.4, "largest_move_of_the_host_A": 0.25, "guest_Bader_charge_e": -1.0, "segregation_energy_eV": -1.72}}, {"form": "interstitial, 0.8 Å from the plane", "such_places_per_nm2": 7.26, "r²SCAN": {"nearest_site_of_the_clean_cell_A": 1.27, "guest_to_neighbours_A": {"Ru": [2.0, 2.04, 2.1, 2.13, 2.49]}, "guest_Voronoi_volume_A3": 10.9, "largest_move_of_the_host_A": 0.83, "guest_Bader_charge_e": -0.99, "segregation_energy_eV": -1.58}}, {"form": "interstitial, 0.9 Å from the plane", "such_places_per_nm2": 7.26, "r²SCAN": {"nearest_site_of_the_clean_cell_A": 1.43, "guest_to_neighbours_A": {"Ru": [1.96, 2.0, 2.0, 2.03]}, "guest_Voronoi_volume_A3": 10.6, "largest_move_of_the_host_A": 0.59, "guest_Bader_charge_e": -0.98, "segregation_energy_eV": -1.55}}, {"form": "interstitial, on the plane", "such_places_per_nm2": 3.63, "r²SCAN": {"nearest_site_of_the_clean_cell_A": 1.68, "guest_to_neighbours_A": {"Ru": [1.95, 1.95, 1.97, 1.97]}, "guest_Voronoi_volume_A3": 11.2, "largest_move_of_the_host_A": 0.36, "guest_Bader_charge_e": -0.98, "segregation_energy_eV": -1.55}}, {"form": "in place of Ru, 0.4 Å from the plane", "such_places_per_nm2": 7.26, "r²SCAN": {"site_without_the_guest": {"neighbours": "10 Ru at a mean 2.67 Å", "Voronoi_volume_A3": 14.6}, "guest_off_that_site_A": 0.97, "guest_to_neighbours_A": {"Ru": [1.98, 2.0, 2.16, 2.21]}, "guest_Voronoi_volume_A3": 13.6, "largest_move_of_the_host_A": 0.23, "guest_Bader_charge_e": -0.94, "segregation_energy_eV": -1.53}}, {"form": "interstitial, 0.3 Å from the plane", "such_places_per_nm2": 7.26, "r²SCAN": {"nearest_site_of_the_clean_cell_A": 1.52, "guest_to_neighbours_A": {"Ru": [1.92, 1.93, 2.05, 2.07]}, "guest_Voronoi_volume_A3": 11.3, "largest_move_of_the_host_A": 0.51, "guest_Bader_charge_e": -0.96, "segregation_energy_eV": -1.5}}, {"form": "interstitial, 0.6 Å from the plane", "such_places_per_nm2": 7.26, "r²SCAN": {"nearest_site_of_the_clean_cell_A": 1.66, "guest_to_neighbours_A": {"Ru": [1.95, 1.99, 2.0, 2.08]}, "guest_Voronoi_volume_A3": 11.0, "largest_move_of_the_host_A": 0.35, "guest_Bader_charge_e": -0.99, "segregation_energy_eV": -1.45}}, {"form": "interstitial, 0.6 Å from the plane", "such_places_per_nm2": 7.26, "r²SCAN": {"nearest_site_of_the_clean_cell_A": 1.54, "guest_to_neighbours_A": {"Ru": [1.94, 1.96, 1.96, 1.99]}, "guest_Voronoi_volume_A3": 10.8, "largest_move_of_the_host_A": 0.43, "guest_Bader_charge_e": -0.98, "segregation_energy_eV": -1.44}}, {"form": "interstitial, 1.5 Å from the plane", "such_places_per_nm2": 7.26, "r²SCAN": {"nearest_site_of_the_clean_cell_A": 1.23, "guest_to_neighbours_A": {"Ru": [1.96, 1.99, 2.01, 2.02]}, "guest_Voronoi_volume_A3": 10.8, "largest_move_of_the_host_A": 0.88, "guest_Bader_charge_e": -0.99, "segregation_energy_eV": -1.28}}, {"form": "interstitial, 0.9 Å from the plane", "such_places_per_nm2": 7.26, "r²SCAN": {"nearest_site_of_the_clean_cell_A": 1.26, "guest_to_neighbours_A": {"Ru": [1.96, 1.99, 1.99, 2.04]}, "guest_Voronoi_volume_A3": 11.5, "largest_move_of_the_host_A": 0.72, "guest_Bader_charge_e": -0.98, "segregation_energy_eV": -1.26}}, {"form": "interstitial, 0.2 Å from the plane", "such_places_per_nm2": 3.63, "r²SCAN": {"nearest_site_of_the_clean_cell_A": 1.51, "guest_to_neighbours_A": {"Ru": [1.94, 1.99, 2.0, 2.02]}, "guest_Voronoi_volume_A3": 11.0, "largest_move_of_the_host_A": 0.62, "guest_Bader_charge_e": -0.99, "segregation_energy_eV": -1.18}}, {"form": "in place of Ru, 0.6 Å from the plane", "such_places_per_nm2": 7.26, "r²SCAN": {"site_without_the_guest": {"neighbours": "10 Ru at a mean 2.65 Å", "Voronoi_volume_A3": 14.2}, "guest_off_that_site_A": 1.26, "guest_to_neighbours_A": {"Ru": [2.02, 2.06, 2.07, 2.15]}, "guest_Voronoi_volume_A3": 12.8, "largest_move_of_the_host_A": 0.18, "guest_Bader_charge_e": -0.97, "segregation_energy_eV": -0.97}}, {"form": "interstitial, 1.1 Å from the plane", "such_places_per_nm2": 7.26, "r²SCAN": {"nearest_site_of_the_clean_cell_A": 1.84, "guest_to_neighbours_A": {"Ru": [2.01, 2.03, 2.12, 2.14, 2.22, 2.31]}, "guest_Voronoi_volume_A3": 10.3, "largest_move_of_the_host_A": 0.79, "guest_Bader_charge_e": -1.03, "segregation_energy_eV": -0.96}}, {"form": "interstitial, 1.5 Å from the plane", "such_places_per_nm2": 7.26, "r²SCAN": {"nearest_site_of_the_clean_cell_A": 1.06, "guest_to_neighbours_A": {"Ru": [1.97, 1.99, 2.05, 2.21, 2.34]}, "guest_Voronoi_volume_A3": 11.1, "largest_move_of_the_host_A": 1.07, "guest_Bader_charge_e": -0.99, "segregation_energy_eV": -0.95}}, {"form": "interstitial, 1.9 Å from the plane", "such_places_per_nm2": 7.26, "r²SCAN": {"nearest_site_of_the_clean_cell_A": 1.24, "guest_to_neighbours_A": {"Ru": [1.94, 1.94, 1.94, 1.97]}, "guest_Voronoi_volume_A3": 10.9, "largest_move_of_the_host_A": 0.71, "guest_Bader_charge_e": -0.98, "segregation_energy_eV": -0.75}}, {"form": "interstitial, 3.1 Å from the plane", "such_places_per_nm2": 7.26, "r²SCAN": {"nearest_site_of_the_clean_cell_A": 1.19, "guest_to_neighbours_A": {"Ru": [1.95, 2.06, 2.08, 2.1, 2.12]}, "guest_Voronoi_volume_A3": 9.9, "largest_move_of_the_host_A": 0.76, "guest_Bader_charge_e": -1.0, "segregation_energy_eV": -0.36}}], "lowest_form": {"segregation_energy_eV": {"r²SCAN": -1.72, "PBEsol": -1.86, "RPBE": -1.6}, "agreement": "The methods agree on the sign. In r²SCAN, PBEsol and RPBE the boundary binds the guest. They span 0.26 eV, or 14% of the largest."}, "cohesion": {"method": "The cell is parted at the weakest cut that was found for the clean boundary (others may be as weak) by 13 Å of vacuum, with a dipole correction, and relaxed. The change in the work of separation is the guest's energy on the faces less that in its lowest form at the boundary (Rice and Wang's measure), so a positive one strengthens it and a negative one embrittles it. This is ideal brittle parting, with no plasticity, and it matters only as far as the guest gathers there. r²SCAN relaxed 14 of the potential's forms on the faces.", "lab_check": "This sort passed its lab check, of the sign of a guest's effect on cohesion in metals. Most of those measurements are loose, and the size of the change is unchecked.", "doubts": ["Some of these results are doubtful; see the notes after them."], "with_the_guest_in_its_lowest_form_on_or_just_under_either_face": {"form": "added, 0.7 Å beyond the outermost plane of a face", "r²SCAN": {"guest_to_neighbours_A": {"Ru": [1.99, 2.04, 2.09]}, "largest_move_of_the_host_A": 0.14, "guest_Bader_charge_e": -0.94, "change_in_work_function_eV": 0.15, "segregation_energy_eV": -4.28}, "change_in_work_of_separation_eV_per_guest": {"r²SCAN": -2.55, "PBEsol": -2.61, "RPBE": -2.63}, "at_this_coverage": {"r²SCAN": {"J_m2": -0.49, "percent_of_the_clean_work": -9.6}}, "agreement": "The methods agree on the sign. In r²SCAN, PBEsol and RPBE it lowers the work of separation of the boundary. They span 0.08 eV, or 3% of the largest."}, "with_the_guest_left_where_that_cut_finds_it": {"form": "added, 0.7 Å beyond the outermost plane of a face", "r²SCAN": {"guest_to_neighbours_A": {"Ru": [1.99, 2.04, 2.09]}, "largest_move_of_the_host_A": 0.15, "guest_Bader_charge_e": -0.94, "change_in_work_function_eV": 0.15, "segregation_energy_eV": -4.27}, "change_in_work_of_separation_eV_per_guest": {"r²SCAN": -2.54, "PBEsol": -2.61, "RPBE": -2.63}, "at_this_coverage": {"r²SCAN": {"J_m2": -0.49, "percent_of_the_clean_work": -9.6}}, "agreement": "The methods agree on the sign. In r²SCAN, PBEsol and RPBE it lowers the work of this parting, which isn't the easiest. They span 0.09 eV, or 3% of the largest."}, "notes_on_the_results": {"doubts": ["In r²SCAN, on the faces, the cell without the guest is magnetic, which may be an artefact."]}}, "structure": {"about": "The lowest form at the boundary, relaxed in r²SCAN, in Å, from the guest outwards. The boundary is normal to z.", "cell": [[7.025, -5.884, 0.0], [7.025, 5.884, 0.0], [0.0, 0.0, 26.038]], "atoms": "O 0.00 0.00 0.00; Ru 0.80 -0.27 -1.82; Ru -1.68 0.69 -0.88; Ru 1.00 1.71 0.52; Ru -0.33 -1.78 1.07; Ru -1.34 0.74 1.63; Ru 1.11 -0.15 2.52; Ru 2.19 -1.86 -0.31; Ru -0.05 -2.76 -1.31; Ru -2.55 -1.80 -0.28; Ru -0.07 2.26 -2.21; Ru 3.15 0.62 -0.84; Ru -1.61 -1.18 -2.74; Ru 3.38 0.73 1.58; Ru -0.46 3.22 2.09; Ru -1.24 -1.11 3.50; Ru 1.89 -2.69 2.07; Ru 2.27 3.12 -1.30; Ru -3.74 1.63 0.40; Ru -0.20 4.09 -0.26; Ru 2.29 1.29 -3.24; Ru -2.44 3.17 -1.32; Ru 1.90 2.32 2.96; Ru -0.05 0.37 -4.20; Ru -2.42 1.28 -3.25; Ru -0.46 1.36 4.01; Ru 3.07 -1.18 -2.75; Ru -3.96 -0.24 -1.70; Ru 0.73 -2.10 -3.72; Ru -3.59 -0.14 2.48; Ru -2.78 -2.68 2.06; Ru -1.37 -4.23 0.45; Ru -0.45 -3.59 2.97; Ru -2.79 2.32 2.96; Ru 4.39 -1.69 0.97; Ru 2.27 -3.65 -2.20; Ru -2.40 -3.63 -2.19; Ru 3.44 -1.11 3.47; Ru 1.09 -2.05 4.47; Ru -4.95 -1.63 0.94; Ru 1.88 0.43 4.94; Ru 0.72 4.70 -2.73; Ru 0.73 2.84 -4.68; Ru -1.60 3.77 -3.72; Ru -0.06 -4.60 -3.22; Ru 5.43 -0.22 -1.65; Ru 2.29 -0.56 -5.18; Ru -2.80 0.43 4.95; Ru -2.39 -0.56 -5.18; Ru -1.62 -3.04 -4.67; Ru -3.95 -2.10 -3.71; Ru -0.46 -0.52 5.93; Ru 4.24 1.35 3.99; Ru 1.10 4.78 3.47; Ru -1.25 3.83 4.48; Ru -3.59 -2.05 4.47; Ru -1.61 1.92 -5.67; Ru -5.99 0.72 1.59; Ru 4.63 0.37 -4.18; Ru 1.11 2.90 5.43; Ru 5.78 -0.15 2.45; Ru -6.24 0.61 -0.83; Ru -1.24 -2.99 5.44; Ru -0.05 -1.50 -6.15; Ru -4.74 0.36 -4.19; Ru 3.06 -3.04 -4.68; Ru -5.14 1.36 4.00; Ru 3.08 1.91 -5.66; Ru 0.74 0.99 -6.64; Ru -1.25 1.96 6.42; Ru 0.73 -3.98 -5.66; Ru 3.45 -2.98 5.43; Ru 4.22 -0.52 5.92; Ru 1.88 -1.45 6.90; Ru -0.46 -5.46 4.95; Ru -0.05 5.32 -5.17; Ru 3.44 1.96 6.41; Ru 1.09 1.03 7.39; Ru -2.80 -1.45 6.90; Ru 1.09 -3.93 6.42; Ru -3.95 0.99 -6.64; Ru -1.61 0.06 -7.62; Ru 4.63 -1.49 -6.15; Ru -5.15 -0.52 5.92; Ru 2.29 -2.42 -7.13; Ru -2.39 -2.42 -7.12; Ru -4.74 -1.49 -6.15; Ru -0.04 3.47 -7.13; Ru 3.07 0.06 -7.62; Ru -0.46 4.44 6.90; Ru -0.47 -2.38 7.88; Ru -3.59 1.03 7.39; Ru -1.24 0.09 8.38; Ru 5.42 0.99 -6.63; Ru 0.75 -0.88 -8.57; Ru -0.05 -3.36 -8.11; Ru 2.30 2.53 -8.11; Ru 1.87 3.50 7.88; Ru -2.39 2.53 -8.12; Ru 3.44 0.09 8.38; Ru -2.81 3.51 7.88; Ru -0.05 1.62 -9.06; Ru -0.46 2.56 8.87; Ru 1.09 -0.85 9.33; Ru 5.77 1.03 7.39; Ru -3.94 -0.88 -8.57; Ru 1.88 -3.33 8.87; Ru -1.60 -1.81 -9.57; Ru -2.81 -3.33 8.87; Ru -6.30 0.05 -7.62; Ru -3.60 -0.85 9.32; Ru 1.88 1.64 9.81; Ru 5.43 -0.88 -8.57; Ru 3.08 -1.81 -9.57; Ru -5.92 0.09 8.38; Ru 4.63 1.62 -9.05; Ru -2.80 1.64 9.81; Ru -4.74 1.62 -9.06; Ru 2.29 0.65 -10.09; Ru -2.40 0.65 -10.09; Ru 0.74 4.08 -9.57; Ru -1.25 -1.79 10.32; Ru -0.46 -4.24 9.81; Ru -0.46 0.66 10.84; Ru -0.03 -0.22 -10.96; Ru 0.75 -2.77 -10.61; Ru 5.77 -0.85 9.33; Ru 3.44 -1.79 10.32; Ru 1.10 4.09 10.32; Ru -1.60 3.12 -10.62; Ru -0.05 -5.23 -10.09; Ru 3.09 3.12 -10.61; Ru 4.23 0.67 10.84; Ru 0.81 2.27 -11.43; Ru 1.09 -2.76 11.37; Ru 1.86 -0.22 11.71; Ru -1.26 3.13 11.37; Ru 4.65 -0.22 -10.96; Ru -4.71 -0.22 -10.96; Ru -5.14 0.66 10.84; Ru -2.82 -0.22 11.71; Ru -1.54 -3.61 -11.43; Ru -3.60 -2.76 11.37; Ru -3.88 2.27 -11.43; Ru 2.12 -1.22 -12.06; Ru -2.56 -1.22 -12.06; Ru 1.03 2.27 12.19; Ru -1.32 -3.61 12.19; Ru -1.43 1.25 -12.64; Ru -0.29 -1.22 12.82; Ru -3.66 2.27 12.19; Ru -0.22 4.66 -12.06; Ru 3.26 1.25 -12.64; Ru 6.55 -0.22 11.71; Ru 0.92 -4.63 -12.64; Ru 4.39 -1.22 12.82; Ru -4.98 -1.22 12.82"}, "run_times": ["relaxations with the learned potential PET-MAD, which propose the guest's sites, 3 runs (96 to 156 atoms): 138 to 690 s each on 16 vCPUs (AMD EPYC).", "r²SCAN relaxation, 4 runs (96 to 97 atoms): 108 to 309 s each on 8 vCPUs (AMD EPYC).", "r²SCAN single point, with a search for lower electronic states, in the DFT code, 16 runs (96 to 157 atoms): 428 to 3,774 s each on 16 vCPUs (AMD EPYC, Intel Xeon).", "r²SCAN single point, with a search for lower electronic states, in the DFT code, 9 runs (96 to 157 atoms): 32 to 364 s each on one H200.", "PBEsol stresses of the perfect crystal, for its lattice, in the DFT code (2 atoms): 13 s on 16 vCPUs (AMD EPYC).", "PBEsol single point, with a search for lower electronic states, in the DFT code, 2 runs (96 to 97 atoms): 361 to 461 s each on 8 vCPUs (AMD EPYC).", "RPBE stresses of the perfect crystal, for its lattice, in the DFT code (2 atoms): 13 s on 16 vCPUs (AMD EPYC).", "RPBE single point, with a search for lower electronic states, in the DFT code, 2 runs (96 to 97 atoms): 391 to 618 s each on 8 vCPUs (AMD EPYC).", "r²SCAN relaxation, 30 runs (156 to 157 atoms): 177 to 880 s each on 16 vCPUs (AMD EPYC, Intel Xeon).", "r²SCAN relaxation, 17 runs (156 to 157 atoms): 13 to 132 s each on one H200.", "PBEsol single point, with a search for lower electronic states, in the DFT code, 5 runs (156 to 157 atoms): 35 to 57 s each on one H200.", "RPBE single point, with a search for lower electronic states, in the DFT code, 5 runs (156 to 157 atoms): 36 to 66 s each on one H200."]}